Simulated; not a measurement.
{"series": "Adsorption of fluorinating gases on GaN(0001), with NH₂ on three in four of the top Ga atoms and NH₃ on the rest", "what_changes": "the gas", "about": "These values are gathered from the members' own records, and the series may have further members that aren't given here. A pair of members is compared in the methods that have both. The methods disagree on it if two put it in opposite orders, each by more than any stated margin, and it's otherwise too close to tell if one is within that margin. Signs are counted likewise. A percentage is null where the mean size is within the margin. Agreement between methods doesn't show that they're right.", "quantities": [{"quantity": "adsorption energy, in eV", "methods_and_checks": ["Plane-wave PAW DFT, with one adsorbate in a periodic slab's cell. A learned potential proposed the poses, r²SCAN+rVV10 relaxed the best, and the other functionals took its lowest structure, which they relaxed again on metals and left as it was elsewhere, so another form may be lower in them. Each value is for the lowest structure found in which the adsorbate stays whole, counted from the clean slab and the free adsorbate, and is negative for binding. A member that reacted in every start, or in effect in its lowest structure, is missing. Reactions weren't searched for and no barrier was calculated, so a member with no remark on a lower product may be only metastable too. Members can also differ in their cell, as each one's coverage shows, and unlike surfaces in their slab's thickness and in how fully they're ended."], "members": [{"member": "HF", "note": "1.0 per nm²; hydrogen-bonded; the search also met a lower product of a reaction, at -1.44 eV in r²SCAN+rVV10; its class is unchecked against measurements", "r²SCAN+rVV10": -0.53, "rev-vdW-DF2": -0.45, "RPBE-D3": -0.42, "HSE06-D3": -0.46, "ωB97M-V": -0.36}, {"member": "F2", "note": "1.0 per nm²; no bond to the surface; the search also met a lower product of a reaction, at -5.36 eV in r²SCAN+rVV10; its class is unchecked against measurements", "r²SCAN+rVV10": -0.14, "rev-vdW-DF2": -0.16, "RPBE-D3": -0.13, "HSE06-D3": 0.0, "ωB97M-V": 0.0}, {"member": "NF3", "note": "1.0 per nm²; no bond to the surface; its class is unchecked against measurements", "r²SCAN+rVV10": -0.2, "rev-vdW-DF2": -0.14, "RPBE-D3": -0.11, "HSE06-D3": -0.12, "ωB97M-V": -0.18}, {"member": "SF6", "note": "1.0 per nm²; no bond to the surface; its class is unchecked against measurements", "r²SCAN+rVV10": -0.25, "rev-vdW-DF2": -0.17, "RPBE-D3": -0.18, "HSE06-D3": -0.2, "ωB97M-V": -0.24}, {"member": "ClF3", "note": "1.0 per nm²; Cl partly bonded to the surface's N at 2.18 Å, hydrogen-bonded; the search also met a lower product of a reaction, at -2.27 eV in r²SCAN+rVV10; its class is unchecked against measurements", "r²SCAN+rVV10": -0.99, "rev-vdW-DF2": -0.98, "RPBE-D3": -0.94, "HSE06-D3": -0.65, "ωB97M-V": -0.41}, {"member": "XeF2", "note": "1.0 per nm²; no bond to the surface; the search also met a lower product of a reaction, at -3.26 eV in r²SCAN+rVV10; its class is unchecked against measurements", "r²SCAN+rVV10": -0.34, "rev-vdW-DF2": -0.26, "RPBE-D3": -0.28, "HSE06-D3": -0.32, "ωB97M-V": -0.34}], "agreement": {"margin": 0.05, "all methods": {"on_each_member's_sign": {"agree": 5, "disagree": 0, "too_close_to_tell": 1}, "on_each_pair's_order": {"agree": 10, "disagree": 0, "too_close_to_tell": 5}}, "rev-vdW-DF2 against r²SCAN+rVV10": {"on_each_member's_sign": {"agree": 6, "disagree": 0}, "on_each_pair's_order": {"agree": 12, "disagree": 0, "too_close_to_tell": 3}, "mean_difference": 0.0483, "mean_absolute_difference_as_percent_of_the_mean_size": 13.5, "mean_absolute_difference_in_changes_between_members_as_percent_of_their_mean_size": 13.7}, "RPBE-D3 against r²SCAN+rVV10": {"on_each_member's_sign": {"agree": 6, "disagree": 0}, "on_each_pair's_order": {"agree": 12, "disagree": 0, "too_close_to_tell": 3}, "mean_difference": 0.065, "mean_absolute_difference_as_percent_of_the_mean_size": 15.9, "mean_absolute_difference_in_changes_between_members_as_percent_of_their_mean_size": 11.8}, "HSE06-D3 against r²SCAN+rVV10": {"on_each_member's_sign": {"agree": 5, "disagree": 0, "too_close_to_tell": 1}, "on_each_pair's_order": {"agree": 14, "disagree": 0, "too_close_to_tell": 1}, "mean_difference": 0.117, "mean_absolute_difference_as_percent_of_the_mean_size": 28.6, "mean_absolute_difference_in_changes_between_members_as_percent_of_their_mean_size": 35.3}, "ωB97M-V against r²SCAN+rVV10": {"on_each_member's_sign": {"agree": 5, "disagree": 0, "too_close_to_tell": 1}, "on_each_pair's_order": {"agree": 12, "disagree": 0, "too_close_to_tell": 3}, "mean_difference": 0.153, "mean_absolute_difference_as_percent_of_the_mean_size": 37.6, "mean_absolute_difference_in_changes_between_members_as_percent_of_their_mean_size": 65.7}}}]}